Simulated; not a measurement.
{"series": "Adsorption of NHx on GaN(10-10), with one NH₂ on each top Ga and one H on each top N", "what_changes": "the number of H", "about": "These values are gathered from the members' own records, and the series may have further members that aren't given here. A pair of members is compared in the methods that have both. The methods disagree on it if two put it in opposite orders, each by more than any stated margin, and it's otherwise too close to tell if one is within that margin. Signs are counted likewise. A percentage is null where the mean size is within the margin. Agreement between methods doesn't show that they're right.", "quantities": [{"quantity": "adsorption energy, in eV", "methods_and_checks": ["Plane-wave PAW DFT, with one adsorbate in a periodic slab's cell. A learned potential proposed the poses, r²SCAN+rVV10 relaxed the best, and the other functionals took its lowest structure, which they relaxed again on metals and left as it was elsewhere, so another form may be lower in them. Each value is for the lowest structure found in which the adsorbate stays whole, counted from the clean slab and the free adsorbate, and is negative for binding. A member that reacted in every start, or in effect in its lowest structure, is missing. Reactions weren't searched for and no barrier was calculated, so a member with no remark on a lower product may be only metastable too. Members can also differ in their cell, as each one's coverage shows, and unlike surfaces in their slab's thickness and in how fully they're ended."], "members": [{"member": "N", "note": "1.0 per nm²; N bonded to the surface's N at 1.40 Å, hydrogen-bonded; the search also met a lower product of a reaction, at -2.56 eV in r²SCAN+rVV10; its class is unchecked against measurements", "r²SCAN+rVV10": -1.26, "rev-vdW-DF2": -1.61, "RPBE-D3": -1.46, "HSE06-D3": -1.34, "ωB97M-V": -1.01}, {"member": "NH2", "note": "1.0 per nm²; hydrogen-bonded; its class is unchecked against measurements", "r²SCAN+rVV10": -0.43, "rev-vdW-DF2": -0.48, "RPBE-D3": -0.45, "HSE06-D3": -0.37, "ωB97M-V": -0.34}, {"member": "NH3", "note": "1.0 per nm²; hydrogen-bonded; its class is unchecked against measurements", "r²SCAN+rVV10": -0.41, "rev-vdW-DF2": -0.36, "RPBE-D3": -0.38, "HSE06-D3": -0.41, "ωB97M-V": -0.39}], "agreement": {"margin": 0.05, "all methods": {"on_each_member's_sign": {"agree": 3, "disagree": 0}, "on_each_pair's_order": {"agree": 2, "disagree": 0, "too_close_to_tell": 1}}, "rev-vdW-DF2 against r²SCAN+rVV10": {"on_each_member's_sign": {"agree": 3, "disagree": 0}, "on_each_pair's_order": {"agree": 2, "disagree": 0, "too_close_to_tell": 1}, "mean_difference": -0.117, "mean_absolute_difference_as_percent_of_the_mean_size": 21.4, "mean_absolute_difference_in_changes_between_members_as_percent_of_their_mean_size": 47.1}, "RPBE-D3 against r²SCAN+rVV10": {"on_each_member's_sign": {"agree": 3, "disagree": 0}, "on_each_pair's_order": {"agree": 2, "disagree": 0, "too_close_to_tell": 1}, "mean_difference": -0.0633, "mean_absolute_difference_as_percent_of_the_mean_size": 11.9, "mean_absolute_difference_in_changes_between_members_as_percent_of_their_mean_size": 27.1}, "HSE06-D3 against r²SCAN+rVV10": {"on_each_member's_sign": {"agree": 3, "disagree": 0}, "on_each_pair's_order": {"agree": 2, "disagree": 0, "too_close_to_tell": 1}, "mean_difference": -0.00667, "mean_absolute_difference_as_percent_of_the_mean_size": 6.7, "mean_absolute_difference_in_changes_between_members_as_percent_of_their_mean_size": 16.5}, "ωB97M-V against r²SCAN+rVV10": {"on_each_member's_sign": {"agree": 3, "disagree": 0}, "on_each_pair's_order": {"agree": 2, "disagree": 0, "too_close_to_tell": 1}, "mean_difference": 0.12, "mean_absolute_difference_as_percent_of_the_mean_size": 17.1, "mean_absolute_difference_in_changes_between_members_as_percent_of_their_mean_size": 27.1}}}]}